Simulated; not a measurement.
{"reaction": "RuCp2 + HCOOH → Ru(HCOO)Cp + CpH", "what": "Protolysis in the gas: the HCOO of HCOOH takes the place of Cp on Ru, and that leaves with its H.", "abbreviations": {"CpH": "cyclopentadiene, C5H6", "Cp": "cyclopentadienyl, C5H5", "HCOO": "formate"}, "about": "One reaction of two uncharged molecules in the gas. The first is a precursor for atomic layer or chemical vapour deposition, a fragment of one or the product of its earlier exchanges, and the other a co-reactant, etchant, by-product or radical that it may meet. Such reactions run where doses overlap, and are only analogues of those on a surface. The reaction was listed by rule, so the same pair may react faster in another way, and its molecules may never have been made. Each is taken as a monomer, though some, such as BH3 and many of Al's, dimerise. Formulas show which atoms are joined, and no multiple bonds.", "method": {"program": "PySCF 2.15.1, in Gaussian basis sets with density fitting. Elements beyond Kr have scalar-relativistic core potentials, and lighter ones no relativity.", "search": "The learned potential OrbMol-v2 searched each molecule's shapes, conformers and spins. It sought the path from random guesses with the bonds half made, and by drawing the free molecules together, and followed each saddle down on both sides. Isomers of one complex are taken to interconvert freely.", "structures": "The lowest few forms of each molecule and the lowest path's saddles were relaxed in ωB97X-D3(BJ), in def2-TZVP with def2-SVP on C and H. So were that path's intermediates, and the reactants' complex and the deepest one where the potential binds them by over 34 kJ/mol, in one whole spin. That functional also gave the harmonic vibrations (by finite differences), the dipoles, the Mayer bond orders and the Hirshfeld charges, whose free atoms are spherical, spin-restricted Hartree–Fock ones.", "energies": "Single points on those structures in def2-TZVPD, with no counterpoise correction. ωB97M-V is the main method, and each molecule has the spin that is lowest in it. Open shells are unrestricted, and so is a singlet saddle, pair's complex or molecule with a partly filled d shell, where ωB97X-D3(BJ) finds that lower. Those states were tested for stability only in that functional, from which the others start. The d⁰ molecules of Cr, Ru and Os were tested too, unless a doubt says otherwise, but are taken as open shells only where all four functionals prefer that by 8 kJ/mol or more, since exact exchange favours it. Other singlet molecules are restricted and untested. r²SCAN has no exact exchange, and usually puts barriers too low. Spin–orbit coupling is left out, but for the levels of free O, OH and halogen atoms, which are from separate first-order PBE0 runs in our DFT code.", "thermal_terms": "Ideal gases at 1 bar, of rigid rotors with unscaled harmonic vibrations, each in one conformer. The entropy of modes under about 100 cm⁻¹ is damped by Grimme's formula. All the methods share these terms.", "rates": "Transition-state theory from the free reactants over each saddle, with Eckart's tunnelling. That is in series with their meeting, as hard spheres 5 Å across, and with the products' parting, by detailed balance with such a meeting (or for a single product, with its falling apart at kT/h). They're forward rates, in the limit of high pressure, with any complex in a steady state. An error of 10 kJ/mol changes one eightfold at 300 °C. The shared entropies' error can be tenfold too, and isn't in the spread."}, "known_errors": ["Against measurements on small molecules, ωB97M-V missed three of our five marks. Its reaction enthalpies are off by 7 kJ/mol on average (8%) in 27 cases with no transition metal, which passed, and by 20 (24%) in 14 with one, which missed. Its 16 rates of abstraction are off threefold on average, which passed. Its 12 other rates are off twentyfold, and their changes between like cases by 106%, which missed. The worst are its only two of transition metals: Ti(NMe2)4 with NH3 is ten million times too slow, for no known reason, and Fe(CO)4 with H2, which changes spin, 20,000 times too fast. Its 20 activation energies are off by 7 kJ/mol (42%), which missed. In that order CCSD(T), which lacks that Ti case, is off by 6%, 16%, elevenfold, eightfold and 21%. Four more cases have no calculated rate. Nearly all the rates are of silanes and germanes, and none is of Mo, W, Ru, Rh or Ir, nor of an exchange between centres, a silylation, an addition to an oxo or a transfer of O.", "In 47 random cases with a rate, most of them small, a separate search from other random starts gave one over ten times higher in 1 (2%), by 300,000 times, and over ten times lower in 2.", "DFT refines only the potential's lowest saddle for a stage, unless that fails. "], "molecules": {"RuCp2": {"spin": "singlet", "reacting_bonds": ["Ru–C 2.17 Å, order 0.49; summed over that group's 5 donor atoms, 2.44"], "charges_e": ["Ru +0.30"], "dipole_D": 0.0, "symmetry_number": 10}, "HCOOH": {"spin": "singlet", "reacting_bonds": ["H–O 0.97 Å, order 0.95"], "dipole_D": 1.52, "symmetry_number": 1}, "Ru(HCOO)Cp": {"spin": "singlet", "reacting_bonds": ["Ru–O 2.16 Å, order 0.39; summed over that group's 2 donor atoms, 0.78"], "charges_e": ["Ru +0.38"], "dipole_D": 1.8, "symmetry_number": 1}, "CpH": {"spin": "singlet", "reacting_bonds": ["H–C 1.11 Å, order 0.92"], "dipole_D": 0.49, "symmetry_number": 2}}, "reaction_enthalpy_at_298_K_kJ_mol": {"ωB97M-V": 195.1, "PW6B95-D3(BJ)": 200.9, "PBE0-D3(BJ)": 204.1, "r²SCAN-D4": 189.7, "range": "14.4 kJ/mol, 7% of their mean size", "signs": "agree"}, "of_which_zero_point_kJ_mol": -7.1, "reaction_entropy_at_298_K_J_mol_K": 51.3, "ωB97M-V_reaction_free_energy_at_1_bar_kJ_mol": {"100 °C": 176.4, "200 °C": 171.8, "300 °C": 167.3, "400 °C": 163.0}, "paths": [{"whole_spin": "singlet", "tries": 184, "path": "The lowest found. A lower one may exist.", "stages": [{"saddle_between": "the reactants' complex and the products' complex, by descents on the potential, whose saddle is like this one", "imaginary_mode_cm-1": "348i", "enthalpy_over_the_free_reactants_at_298_K_kJ_mol": {"ωB97M-V": 190.0, "PW6B95-D3(BJ)": 182.2, "PBE0-D3(BJ)": 183.4, "r²SCAN-D4": 164.3, "range": "25.7 kJ/mol, 14% of their mean size", "signs": "agree"}, "of_which_zero_point_kJ_mol": -4.3, "entropy_at_298_K_J_mol_K": -142.8, "parting": ["Ru–C 2.19 Å, order 0.47; summed over that group's 5 donor atoms, 2.11", "H–O 1.83 Å, order 0.07"], "forming": ["Ru–O 2.93 Å, order 0.10; summed over that group's 2 donor atoms, 0.15", "H–C 1.14 Å, order 0.80"], "charge_on_the_first_reactants_atoms_e": 0.55, "structure_Å": "Ru 0.00 0.00 0.00; C -1.29 -1.03 -1.32; H -1.42 -2.11 -1.33; C -2.06 -0.09 -0.56; H -2.85 -0.34 0.15; C -1.58 1.22 -0.85; H -1.89 2.14 -0.37; C -0.53 1.08 -1.83; H 0.09 1.90 -2.18; C -0.36 -0.29 -2.14; H 0.36 -0.71 -2.84; C 0.36 0.20 2.17; H -0.16 0.97 2.74; C 1.72 0.41 1.57; H 2.53 0.69 2.26; C 1.89 -0.83 0.74; H 2.76 -1.04 0.11; C 0.86 -1.74 1.02; H 0.77 -2.75 0.62; C -0.09 -1.09 1.90; H -1.02 -1.54 2.25; O -0.44 3.07 1.51; C 0.41 3.45 0.68; H 0.64 4.55 0.64; O 1.05 2.73 -0.15; H 1.64 1.32 0.87"}], "lowest_complexes_found": [{"what": "the products' complex", "enthalpy_over_the_free_reactants_at_298_K_kJ_mol": {"ωB97M-V": 93.5, "PW6B95-D3(BJ)": 102.2, "PBE0-D3(BJ)": 97.6, "r²SCAN-D4": 70.5, "range": "31.7 kJ/mol, 35% of their mean size", "signs": "agree"}, "entropy_at_298_K_J_mol_K": -150.8, "parting": ["Ru–C 2.18 Å, order 0.61; summed over that group's 5 donor atoms, 1.25", "H–O 4.67 Å, order 0.00"], "forming": ["Ru–O 2.17 Å, order 0.42; summed over that group's 2 donor atoms, 0.84", "H–C 1.10 Å, order 0.93"], "charge_on_the_first_reactants_atoms_e": 0.28}]}], "rates": {"°C": [100, 200, 300, 400], "log10_rate_constant_cm3_per_molecule_and_s": {"ωB97M-V": [-40.6, -34.8, -31.1, -28.4], "PW6B95-D3(BJ)": [-39.5, -34.0, -30.3, -27.8], "PBE0-D3(BJ)": [-39.6, -34.1, -30.5, -27.9], "r²SCAN-D4": [-37.0, -32.0, -28.7, -26.4], "range": [3.6, 2.8, 2.4, 2.0]}, "ωB97M-V_log10_chance_per_collision": [-31.1, -25.4, -21.7, -19.1], "ωB97M-V_limited_at_300_°C_by": "a saddle", "ωB97M-V_tunnelling_factor_at_the_highest_saddle": [1.0, 1.0, 1.0, 1.0]}, "run_times": ["search over shapes, conformers and spins, with the learned potential OrbMol-v2, 4 runs (5 to 21 atoms): 20 to 160 s each on 4 vCPUs (AMD EPYC).", "ωB97X-D3(BJ) relaxations and vibrations, and single points in four functionals, in PySCF, 2 runs (15 to 21 atoms): 1,436 to 1,878 s each on 8 vCPUs (AMD EPYC).", "ωB97X-D3(BJ) relaxations and vibrations, and single points in four functionals, in PySCF, 2 runs (5 to 11 atoms): 63 to 154 s each on 4 vCPUs (AMD EPYC).", "search for a reaction's path, with the learned potential OrbMol-v2, 2 runs (26 atoms): 843 to 2,223 s each on 16 vCPUs (AMD EPYC, Intel Xeon).", "ωB97X-D3(BJ) saddle search and vibrations, and single points in four functionals, in PySCF (26 atoms): 1,984 s on 16 vCPUs (AMD EPYC).", "ωB97X-D3(BJ) relaxation of a complex, its vibrations, and single points in four functionals, in PySCF (26 atoms): 2,357 s on 16 vCPUs (Intel Xeon)."]}